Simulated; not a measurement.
{"series": "Adsorption of EtSH on α-Al₂O₃(0001)", "what_changes": "how the surface is ended", "about": "These values are gathered from the members' own records, and the series may have further members that aren't given here. A pair of members is compared in the methods that have both. The methods disagree on it if two put it in opposite orders, each by more than any stated margin, and it's otherwise too close to tell if one is within that margin. Signs are counted likewise. A percentage is null where the mean size is within the margin. Agreement between methods doesn't show that they're right.", "quantities": [{"quantity": "adsorption energy, in eV", "methods_and_checks": ["Plane-wave PAW DFT, with one adsorbate in a periodic slab's cell. A learned potential proposed the poses, r²SCAN+rVV10 relaxed the best, and the other functionals took its lowest structure, which they relaxed again on metals and left as it was elsewhere, so another form may be lower in them. Each value is for the lowest structure found in which the adsorbate stays whole, counted from the clean slab and the free adsorbate, and is negative for binding. A member that reacted in every start, or in effect in its lowest structure, is missing. Reactions weren't searched for and no barrier was calculated, so a member with no remark on a lower product may be only metastable too. Members can also differ in their cell, as each one's coverage shows, and unlike surfaces in their slab's thickness and in how fully they're ended."], "members": [{"member": "bare α-Al₂O₃(0001)", "note": "0.7 per nm²; S bonded to the surface's Al at 2.42 Å; its class is unchecked against measurements", "r²SCAN+rVV10": -1.42, "rev-vdW-DF2": -1.29, "RPBE-D3": -1.34, "HSE06-D3": -1.54, "ωB97M-V": -1.39}, {"member": "chlorinated α-Al₂O₃(0001), with 5.1 terminal Cl and 5.1 bridging OH per nm²", "note": "0.7 per nm²; hydrogen-bonded; its class is unchecked against measurements", "r²SCAN+rVV10": -0.62, "rev-vdW-DF2": -0.57, "RPBE-D3": -0.54, "HSE06-D3": -0.69, "ωB97M-V": -0.61}, {"member": "fluorinated α-Al₂O₃(0001), with 15.3 bridging F per nm²", "note": "0.7 per nm²; no bond to the surface; its class is unchecked against measurements", "r²SCAN+rVV10": -0.28, "rev-vdW-DF2": -0.25, "RPBE-D3": -0.3, "HSE06-D3": -0.35, "ωB97M-V": -0.3}, {"member": "fluorinated α-Al₂O₃(0001), with 5.1 terminal F and 5.1 bridging F per nm²", "note": "0.7 per nm²; S bonded to the surface's Al at 2.43 Å; its class is unchecked against measurements", "r²SCAN+rVV10": -1.06, "rev-vdW-DF2": -0.9, "RPBE-D3": -0.87, "HSE06-D3": -1.04, "ωB97M-V": -1.0}, {"member": "hydroxylated α-Al₂O₃(0001), with 15.3 bridging OH per nm²", "note": "0.7 per nm²; hydrogen-bonded; its class is unchecked against measurements", "r²SCAN+rVV10": -0.58, "rev-vdW-DF2": -0.53, "RPBE-D3": -0.6, "HSE06-D3": -0.66, "ωB97M-V": -0.55}, {"member": "hydroxylated α-Al₂O₃(0001), with 5.1 terminal OH and 5.1 bridging OH per nm²", "note": "0.7 per nm²; hydrogen-bonded; its class is unchecked against measurements", "r²SCAN+rVV10": -0.69, "rev-vdW-DF2": -0.6, "RPBE-D3": -0.61, "HSE06-D3": -0.73, "ωB97M-V": -0.63}], "agreement": {"margin": 0.05, "all methods": {"on_each_member's_sign": {"agree": 6, "disagree": 0}, "on_each_pair's_order": {"agree": 12, "disagree": 1, "too_close_to_tell": 2}}, "rev-vdW-DF2 against r²SCAN+rVV10": {"on_each_member's_sign": {"agree": 6, "disagree": 0}, "on_each_pair's_order": {"agree": 13, "disagree": 0, "too_close_to_tell": 2}, "mean_difference": 0.085, "mean_absolute_difference_as_percent_of_the_mean_size": 11.0, "mean_absolute_difference_in_changes_between_members_as_percent_of_their_mean_size": 12.9}, "RPBE-D3 against r²SCAN+rVV10": {"on_each_member's_sign": {"agree": 6, "disagree": 0}, "on_each_pair's_order": {"agree": 13, "disagree": 0, "too_close_to_tell": 2}, "mean_difference": 0.065, "mean_absolute_difference_as_percent_of_the_mean_size": 10.1, "mean_absolute_difference_in_changes_between_members_as_percent_of_their_mean_size": 18.7}, "HSE06-D3 against r²SCAN+rVV10": {"on_each_member's_sign": {"agree": 6, "disagree": 0}, "on_each_pair's_order": {"agree": 13, "disagree": 0, "too_close_to_tell": 2}, "mean_difference": -0.06, "mean_absolute_difference_as_percent_of_the_mean_size": 8.6, "mean_absolute_difference_in_changes_between_members_as_percent_of_their_mean_size": 11.4}, "ωB97M-V against r²SCAN+rVV10": {"on_each_member's_sign": {"agree": 6, "disagree": 0}, "on_each_pair's_order": {"agree": 13, "disagree": 0, "too_close_to_tell": 2}, "mean_difference": 0.0283, "mean_absolute_difference_as_percent_of_the_mean_size": 4.5, "mean_absolute_difference_in_changes_between_members_as_percent_of_their_mean_size": 7.6}}}]}